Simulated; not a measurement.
{"property": "how strain changes a point defect's energies", "host": "zircon-type HfSiO4", "formula": "HfSiO4", "defect": "P on a site of Si paired with a vacancy of Si", "symbol": "P_Si–v_Si", "method": "Plane-wave PAW DFT, in a supercell of 180 sites with one k-point away from Γ, Gaussian smearing of 0.01 eV and no symmetry, at 0 K and without vibrations, dispersion or spin–orbit coupling. Each charge starts from its own lowest site, structure and spin, which a search of many sites, rebonded shapes and random moves had found in r²SCAN and HSE06, without strain and with an older build. HSE06 relaxed the atoms to 0.005 eV/Å without strain, and to 0.01 at each strain of the series. DD-r²SCAN and r²SCAN each moved the atoms again, without strain. Each method has its own lattice and elastic constants, and its cutoff's middle is 510 eV in HSE06, 570 eV in DD-r²SCAN and 570 eV in r²SCAN. DD-r²SCAN is a dielectric-dependent global hybrid on r²SCAN, whose 26.9% of exact exchange is the inverse of r²SCAN's optical permittivity. Each relaxed cell was searched for lower electronic states, with an open shell's net spin held. A strained one starts from the unstrained structure and magnetic order, so another form may come lower under strain. Dipoles come from the stress less the perfect supercell's, averaged over the defect's own symmetry.", "known_error": "Against measurements, and as a share of their mean size, HSE06 missed the volumes of 12 dopants in Si, Ge, GaAs and diamond by 20% on average, the pressure shifts of 16 levels in Si, Ge, GaAs and InP by 19%, and the traceless dipoles of 6 defects in Si and diamond by 26%, with every clear sign right. Most of those levels' shifts are largely the band's own. No other host was checked, and so no oxide or nitride.", "definitions": "Strain and stress are positive in tension. The conventional cell's a lies along x and its b in the plane of x and y, and tensors are listed as xx, yy, zz, yz, xz and xy. The elastic dipole is minus the formation energy's slope in the strain, with the atoms' chemical potentials fixed. The relaxation volume is that energy's slope in the pressure, where 1 Å³ is 6.24 meV/GPa. It's the crystal's change of volume at a fixed number of sites. An atom's listed neighbours are only its nearest, and may leave out bonds that are over about a tenth longer. So these volumes and the series leave out the new site that a vacancy's atom may take elsewhere, which its formation volume and enthalpy would include. Under biaxial strain the crystal is a film on the named plane with a free face, and under uniaxial stress a bar along the named direction with free sides, both by linear elasticity. Slopes are for the printed orientation under each equivalent plane or direction. The series takes at each sign the one that lowers the energy most, as if the defect could turn. The values hold only for the printed form and its copies under the host's symmetry. Any form on an unlike site or along an unlike bond wasn't strained, though it can lie close in energy and have slopes of the other sign.", "notes": ["By the search it can also take the charge -5, -3 and +1, at which it wasn't strained.", "All the methods share a supercell and k-point that needn't have the host's symmetry. Where an unpaired electron has nearly equal orbitals to choose from, that can pick one or turn the dipole."], "host_crystal": {"space_group": "I4_1/amd", "a_b_c_Å": {"HSE06": [6.591, 6.591, 5.958], "DD-r²SCAN": [6.552, 6.552, 5.937], "r²SCAN": [6.581, 6.581, 5.971]}, "volume_per_atom_Å3": {"HSE06": 10.78, "DD-r²SCAN": 10.62, "r²SCAN": 10.78}, "bulk_modulus_GPa": {"HSE06": 231, "DD-r²SCAN": 248, "r²SCAN": 235}, "elastic_constants_in_HSE06_GPa": {"C11": 438, "C12": 66, "C13": 155, "C33": 507, "C44": 116, "C66": 53}, "band_gap_eV": {"HSE06": 7.24, "DD-r²SCAN": 8.67, "r²SCAN": 5.99}, "gap_under_pressure_meV_per_GPa": {"HSE06": 24.6, "DD-r²SCAN": 24.3, "r²SCAN": 24.8}}, "states": [{"charge": 0, "net_spin_μB": 1, "structure_in_HSE06": {"point_group_within_0.04_Å": "1", "in_words": "One P has 4 O at 1.53 to 1.54 Å, and lies on a site of Si, which in the perfect crystal has 4 neighbours at a mean 1.62 Å. One O lies between the sites, with 1 O at 1.30 Å. A site of Si, which in the perfect crystal has 4 neighbours at a mean 1.62 Å, is empty, with 1 O at 1.63 Å and 2 O at 1.80 to 1.81 Å from its middle. A site of O, which in the perfect crystal has 3 neighbours at a mean 2.00 Å, is empty, with 2 Hf at 2.28 to 2.35 Å from its middle. The largest moments, in μB, are 0.64 on O and 0.27 on O.", "nearest_atoms_Å": ["O 0.62 1.09 -0.17", "P -0.20 -2.95 1.40", "O 1.04 0.57 0.94", "O 0.97 -2.96 0.41", "O -1.39 -2.95 0.43", "O -0.16 -1.79 2.40", "O -0.21 -4.13 2.40", "O -1.50 0.32 1.18", "O -0.22 -0.94 -1.38", "Hf -0.20 3.78 -1.54", "Hf -0.20 0.13 -3.04"]}, "Bader_charges_and_volumes_in_HSE06": "P +3.89 e and 2.7 Å³; O -0.23 e and 12.3 Å³; the perfect host's Hf +2.85 e and 9.4 Å³; the perfect host's O -1.54 e and 13.1 Å³; the perfect host's Si +3.30 e and 2.8 Å³", "elastic_dipole_eV": {"HSE06": [3.9, 5.7, -3.5, 6.7, -4.4, 0.7], "DD-r²SCAN": [3.0, 4.8, -5.0, 7.0, -4.6, 0.7], "r²SCAN": [2.9, 4.1, -5.2, 6.7, -4.5, 0.7]}, "relaxation_volume_Å3": {"HSE06": 2.1, "DD-r²SCAN": 1.2, "r²SCAN": 1.1}, "slopes_of_the_formation_energy": {"meV_per_%_of_biaxial_strain": {"(0 0 1)": {"HSE06": -117, "DD-r²SCAN": -109, "r²SCAN": -103}}, "meV_per_%_of_strain_under_uniaxial_stress": {"[1 0 0]": {"HSE06": -46, "DD-r²SCAN": -42, "r²SCAN": -43}, "[0 1 0]": {"HSE06": -65, "DD-r²SCAN": -61, "r²SCAN": -55}}}}], "agreement_of_the_methods": "Each of the defect's volumes and slopes has 3 methods. Of the 4 that aren't close to zero, they agree on every sign, and their range is a median 13% of the largest size.", "series_in_HSE06": {"hydrostatic_pressure": {"volume_change_%": [-1.5, 0.0, 1.5], "pressure_GPa": [3.61, 0.0, -3.33], "band_gap_eV": [7.323, 7.238, 7.152], "charge_0": {"change_in_formation_energy_meV": [28, 0, -61], "mean_distance_from_P_to_its_4_nearest_O_Å": [1.531, 1.535, 1.539], "mean_distance_from_an_empty_site_of_Si_to_its_neighbours_less_any_that_has_left_its_site_Å": [1.719, 1.747, 1.775]}}, "biaxial_strain_on_(0 0 1)": {"strain_%": [-2.0, -1.0, 0.0, 1.0, 2.0], "stress_GPa": [-9.11, -4.33, 0.0, 3.88, 7.31], "volume_change_per_unit_strain": 1.39, "band_gap_eV": [7.374, 7.32, 7.238, 7.15, 7.062], "charge_0": {"change_in_formation_energy_meV": [146, 96, 0, -136, -307], "mean_distance_from_P_to_its_4_nearest_O_Å": [1.529, 1.532, 1.535, 1.537, 1.539], "mean_distance_from_an_empty_site_of_Si_to_its_neighbours_less_any_that_has_left_its_site_Å": [1.716, 1.732, 1.747, 1.76, 1.773]}}, "uniaxial_stress_along_[1 0 0]_unless_another_is_named": {"strain_%": [-1.0, 0.0, 1.0], "stress_GPa": [-4.05, 0.0, 3.74], "volume_change_per_unit_strain": 0.66, "band_gap_eV": [7.277, 7.238, 7.197], "charge_0": {"direction": ["[1 0 0]", null, "[0 1 0]"], "change_in_formation_energy_meV": [36, 0, -77], "mean_distance_from_P_to_its_4_nearest_O_Å": [1.534, 1.535, 1.536], "mean_distance_from_an_empty_site_of_Si_to_its_neighbours_less_any_that_has_left_its_site_Å": [1.739, 1.747, 1.753]}}}, "run_times": ["HSE06 relaxation and search for lower states of the perfect supercell, in the DFT code (180 atoms): 38 s on one H200.", "HSE06 relaxation and search for lower states, in the DFT code (179 atoms): 51 s on one H100.", "HSE06 relaxations and searches for lower states under strain of the perfect supercell, in the DFT code, 4 runs (180 atoms): 69 to 143 s each on one H200.", "HSE06 relaxations and searches for lower states under strain, in the DFT code (179 atoms): 328 s on one H100.", "DD-r²SCAN relaxation and search for lower states of the perfect supercell, in the DFT code (180 atoms): 55 s on one H200.", "DD-r²SCAN relaxation and search for lower states, in the DFT code (179 atoms): 79 s on one H100.", "r²SCAN relaxation and search for lower states of the perfect supercell, in the DFT code (180 atoms): 201 s on 16 vCPUs (AMD EPYC).", "r²SCAN relaxation and search for lower states, in the DFT code (179 atoms): 258 s on 16 vCPUs (Intel Xeon)."]}